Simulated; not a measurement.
{"property": "segregation of a dopant, solute or vacancy to a planar fault", "host": "SiC", "host_structure": "4H", "fault": "double Shockley stacking fault (6,2) on (0 0 0 1)", "guest": "B on a site of Si, at a charge of −1", "series": ["Guests on sites of Si at the double Shockley stacking fault (6,2) on (0 0 0 1) in 4H-SiC"], "definition": "A segregation energy is that of the cell with the guest at a site, less that with it at the reference, 13.5 Å from the fault's middle. A negative one means that the fault binds the guest. The fault's numbers are Zhdanov's, counted towards the Si face. The cell has a uniform background of opposite charge, and no free carriers. The record is for this charge alone, which needn't be the stable one. The fault is polar: in r²SCAN an electron's potential energy steps by −0.258 eV across it, as the height rises towards the cation face. So a negative guest lies 0.258 eV higher anywhere below the fault, until free carriers screen the step. Its energies are shifted to count from the crystal on the other side, with the repeated cell's own field taken out. Every method takes r²SCAN's step, so they agree more than they otherwise would. The perfect crystal has two unlike sites, and the reference is the lower, which is hexagonal. Far from the fault the cubic one lies 0.038 eV higher in r²SCAN, and that much of such a site's energy isn't the fault's doing.", "method": "r²SCAN in VASP 6.6.1, with plane waves and PAW, in a fixed periodic cell of 288 sites, in which the faults lie 30 Å apart and the guest 10.7 Å from its images. The learned potential PET-MAD, which knows no charge, relaxed 24 starts, with the guest or its neighbours pushed off each site. r²SCAN relaxed every atom, from each ideal site, shaken and without symmetry. It took the PAW files C, Si and B, and our own optimiser moved the atoms. Any Bader charges are critic2's, on VASP's grid, and any moments are within the PAW spheres. The plane waves had a cutoff of 500 eV, with Gaussian smearing of 0.01 eV, and energies are taken to zero width. The k-mesh was 2×2×1, shifted off Γ. Each final structure was run with and without spin, unless it had closed shells and a gap of over 0.4 eV, and the lower state kept. HSE06 and PBEsol repeated the main sites as single points on r²SCAN's structures, at 500 and 500 eV. The structures were scaled by 1.001 for PBEsol, which brings the pure host to that functional's own volume. HSE06 began from r²SCAN's spin, at the one k-point (¼, ¼, ¼) and with a coarser grid for the orbitals, and its energies add r²SCAN's change from those to its own mesh and grid. There is no spin–orbit coupling, and no vibration or temperature. Neighbours are listed out to 2.30 Å, or to 1.22 times the nearest one's distance if that is more. The clean fault's and the perfect crystal's values are from smaller cells, with their own meshes and cutoffs. VASP's warning BRMIX is harmless where it comes from starting a charged cell with neutral atoms' densities.", "known_errors": "No segregation energy has been checked against a measurement. Wider or longer cells moved ten guests' energies by 0.003 eV (3%) on average, and at most by 0.019. A search with about three times the starts, and harder shakes, changed one of 32 cases drawn at random by over 0.01 eV: an interstitial H, by 0.08. None of those guests had a lone pair. Any checks and tests that are quoted were made in another program, our DFT code, on like cells. On 33 cases in semiconductors, the two programs' segregation energies differed on average by 0.005 eV (2%) in r²SCAN and 0.004 (2%) in HSE06, and at most by 0.04 of 1.5 eV.", "segregation_energy_on_the_site_nearest_the_fault's_middle_eV": {"r2SCAN": 0.178, "HSE06": 0.181, "PBEsol": 0.182}, "agreement": "The methods agree on the sign. They span 0.004, or 2% of their mean size.", "lowest_site_near_the_fault": {"height_ang": 4.08, "segregation_energy_eV": {"r2SCAN": 0.051, "HSE06": 0.051, "PBEsol": 0.057}}, "sites": [{"height_ang": -0.95, "segregation_energy_eV": {"r2SCAN": 0.178, "HSE06": 0.181, "PBEsol": 0.182}, "r2SCAN": {"without_the_guest": {"stacking": "cubic", "neighbours_ang": "3 C at 1.883, 1 C at 1.888"}, "neighbours_ang": "3 C at 1.766, 1 C at 1.771", "move_off_the_site_ang": 0.0, "bader_charge_e": 1.8, "gap_on_a_mesh_that_misses_the_band_edges_eV": 2.23}}, {"height_ang": 1.57, "segregation_energy_eV": {"r2SCAN": 0.114, "HSE06": 0.115, "PBEsol": 0.12}, "r2SCAN": {"without_the_guest": {"stacking": "cubic", "neighbours_ang": "3 C at 1.883, 1 C at 1.888"}, "neighbours_ang": "3 C at 1.766, 1 C at 1.772", "move_off_the_site_ang": 0.0, "bader_charge_e": 1.8, "gap_on_a_mesh_that_misses_the_band_edges_eV": 2.3}}, {"height_ang": -3.46, "segregation_energy_eV": {"r2SCAN": 0.239}, "r2SCAN": {"without_the_guest": {"stacking": "cubic", "neighbours_ang": "3 C at 1.883, 1 C at 1.888"}, "neighbours_ang": "4 C at 1.767", "move_off_the_site_ang": 0.0, "bader_charge_e": 1.8, "gap_on_a_mesh_that_misses_the_band_edges_eV": 2.08}}, {"height_ang": 4.08, "segregation_energy_eV": {"r2SCAN": 0.051, "HSE06": 0.051, "PBEsol": 0.057}, "r2SCAN": {"without_the_guest": {"stacking": "cubic", "neighbours_ang": "4 C at 1.884"}, "neighbours_ang": "3 C at 1.765, 1 C at 1.773", "move_off_the_site_ang": 0.0, "bader_charge_e": 1.8, "gap_on_a_mesh_that_misses_the_band_edges_eV": 2.26}}, {"height_ang": -13.53, "role": "the reference", "stands_at_eV": 0.258, "r2SCAN": {"without_the_guest": {"stacking": "hexagonal", "neighbours_ang": "3 C at 1.885, 1 C at 1.892"}, "neighbours_ang": "3 C at 1.766, 1 C at 1.781", "move_off_the_site_ang": 0.0, "bader_charge_e": 1.8, "gap_on_a_mesh_that_misses_the_band_edges_eV": 1.84}}, {"height_ang": 14.15, "segregation_energy_eV": {"r2SCAN": 0.038}, "r2SCAN": {"without_the_guest": {"stacking": "cubic", "neighbours_ang": "4 C at 1.883"}, "neighbours_ang": "4 C at 1.764", "move_off_the_site_ang": 0.01, "bader_charge_e": 1.8, "gap_on_a_mesh_that_misses_the_band_edges_eV": 1.86}}], "clean_fault_r2SCAN": {"energy_mJ_per_m2": -1.0, "expansion_along_the_normal_ang": -0.014, "volume_for_each_site_ang3": 10.31}, "perfect_crystal_r2SCAN": {"space_group": "P6_3mc (186)", "unstrained_cell_to_which_the_indices_refer": {"a_ang": 3.076, "b_ang": 3.076, "c_ang": 10.071, "alpha": 90.0, "beta": 90.0, "gamma": 120.0}, "bulk_modulus_at_fixed_shape_and_sites_GPa": 228, "unstrained_gap_on_its_own_denser_mesh_eV": 2.61}, "structures_r2SCAN": {"about": "The atoms are those nearest the guest, in Å from it, with z along the fault's normal.", "cell_ang": [[9.228, -5.328, 0.0], [0.0, 10.655, 0.0], [-1.538, 0.888, 30.199]], "at_a_height_of_-0.95_ang": ["B 0.000 0.000 0.000", "C 1.444 -0.833 -0.584", "C -1.443 -0.833 -0.585", "C 0.000 1.666 -0.585", "C 0.000 0.000 1.771", "Si 1.517 -0.876 -2.463", "Si 0.000 -1.743 2.469", "Si -1.516 -0.876 -2.463", "Si 0.000 1.751 -2.463", "Si 1.510 0.872 2.470", "Si -1.509 0.872 2.469", "Si -1.517 -2.621 -0.003", "Si -3.028 -0.004 -0.003", "Si 1.511 2.625 -0.003", "Si 3.029 -0.004 -0.003", "Si 1.518 -2.621 -0.003", "Si -1.511 2.625 -0.003"], "at_the_reference": ["B 0.000 0.000 0.000", "C 0.000 1.666 -0.586", "C -1.442 -0.833 -0.586", "C 1.442 -0.833 -0.586", "C 0.000 0.000 1.781", "Si -1.517 -0.876 -2.463", "Si 0.000 1.752 -2.463", "Si 1.517 -0.876 -2.463", "Si -1.510 -0.872 2.474", "Si 1.510 -0.872 2.474", "Si 0.000 1.744 2.474", "Si 1.515 2.623 0.000", "Si 3.029 0.000 0.000", "Si -1.514 -2.623 0.000", "Si 1.515 -2.623 0.000", "Si -3.029 0.000 0.000", "Si -1.514 2.623 0.000"]}, "run_times": ["r²SCAN relaxation of the perfect crystal, in VASP (8 atoms): 614 s on 16 vCPUs (AMD EPYC).", "r²SCAN relaxation of a fault, with single points of it and of the perfect crystal, in VASP, 2 runs (24 to 40 atoms): 540 to 1,242 s each on 32 vCPUs (AMD EPYC).", "a search of a guest's sites and forms on the learned potential PET-MAD (288 atoms): 116 s on 16 vCPUs (Intel Xeon).", "r²SCAN runs of the wide cell without a guest, in VASP, 2 runs (288 atoms): 760 to 5,371 s each on 32 vCPUs (AMD EPYC, Intel Xeon).", "r²SCAN relaxation and single point of a guest at one site, in VASP, 6 runs (288 atoms): 3,553 to 6,872 s each on 32 vCPUs (AMD EPYC, Intel Xeon).", "HSE06 single points on r²SCAN's structures, in VASP, 4 runs (288 atoms): 2,029 to 3,532 s each on 32 vCPUs (AMD EPYC, Intel Xeon).", "PBEsol search for the perfect crystal's volume, in VASP (8 atoms): 41 s on 16 vCPUs (AMD EPYC).", "PBEsol single points on r²SCAN's structures, in VASP, 4 runs (288 atoms): 365 to 562 s each on 32 vCPUs (AMD EPYC)."]}